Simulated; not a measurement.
{"formula": "Ti5Ge3C", "space_group": "P6_3/mcm", "property": "plasma frequency and Fermi velocity", "method": {"name": "r²SCAN", "program": "The DFT code and BoltzTraP2 26.3.1", "known_error": "In our tests on 28 metals, its plasma frequencies missed the measured ones by 13% in the median and were mostly too high, most of all in the magnets Fe and FeSn, at 1.7 and 2.6 times the measured."}, "notes": ["BoltzTraP2 interpolated the bands from 190 irreducible k-points. The sums over the Fermi surface are at 300 K, without spin–orbit coupling. The plasma frequency is Drude's, unscreened. All electrons are taken to have one mean free path λ, which isn't calculated. Correlations that make electrons heavier are left out."], "values": {"plasma_frequency_eV": 2.64, "rms_fermi_velocity_1e5_m_per_s": 2.5, "resistivity_times_mean_free_path_1e-16_ohm_m2": 18.7, "lowest_plasma_frequency_eV": 2.28, "highest_plasma_frequency_eV": 3.23, "resistivity_times_mean_free_path_along_best_axis_1e-16_ohm_m2": 12.6, "resistivity_times_mean_free_path_along_worst_axis_1e-16_ohm_m2": 24.6}, "structure": {"cell": {"a": 7.535, "c": 5.273}, "sites": [["Ti", "4d", "1/3", "2/3", 0], ["Ti", "6g", 0.226, 0, 0.25], ["Ge", "6g", 0.5953, 0, 0.25], ["C", "2b", 0, 0, 0]], "relaxed_in": "r²SCAN", "starting_structure": "a guess, made by putting other elements into another crystal's structure, and relaxing or resizing it with learned potentials"}, "ground_state": {"method": "r²SCAN", "program": "dft", "energy_above_hull_meV_per_atom": 0, "magnetic_order": "none"}, "notes_on_the_results": {"notes": ["The plasma frequency is 2.28 eV in the ab plane and 3.23 along c, with a root mean square of 2.64. On their own k-mesh, these sums have 0.61 states per eV and atom at the Fermi level.", "The resistivity times λ is 24.6 × 10⁻¹⁶ Ω m² in the ab plane and 12.6 along c, with a harmonic mean of 18.7."]}, "run_times": {"this_property": ["r²SCAN single point with band energies, 5 runs (18 atoms, 216 k-points): from 9 s (bands at 35 k-points) to 48 s (bands at 320 k-points) on 16 vCPUs (AMD EPYC), summing to 2.2 min.", "BoltzTraP2, band interpolation and Boltzmann transport, 3 runs (18 atoms): from 2 s (8 bands, 35 irreducible k-points) to 3 s (9 bands, 190 irreducible k-points) on 4 vCPUs (AMD EPYC), summing to 8 s.", "Together these used 35 vCPU-minutes."]}}